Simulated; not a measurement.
{"formula": "Pd3Ge", "space_group": "Pnma", "property": "plasma frequency and Fermi velocity", "method": {"name": "r²SCAN", "program": "The DFT code and BoltzTraP2 26.3.1", "known_error": "In our tests on 28 metals, its plasma frequencies missed the measured ones by 13% in the median and were mostly too high, most of all in the magnets Fe and FeSn, at 1.7 and 2.6 times the measured."}, "notes": ["BoltzTraP2 interpolated the bands from 2592 irreducible k-points. The sums over the Fermi surface are at 300 K, without spin–orbit coupling. The plasma frequency is Drude's, unscreened. All electrons are taken to have one mean free path λ, which isn't calculated. Correlations that make electrons heavier are left out."], "structure": {"cell": {"a": 5.777, "b": 7.744, "c": 5.418}, "sites": [["Pd", "4c", -0.0007, 0.25, 0.0775], ["Pd", "8d", 0.1875, 0.0423, 0.6882], ["Ge", "4c", 0.4115, 0.25, 0.979]], "relaxed_in": "r²SCAN", "starting_structure": "a guess, made by putting other elements into another crystal's structure, and relaxing or resizing it with learned potentials"}, "values": {"plasma_frequency_eV": 2.46, "rms_fermi_velocity_1e5_m_per_s": 4.4, "resistivity_times_mean_free_path_1e-16_ohm_m2": 37.8, "lowest_plasma_frequency_eV": 2.35, "highest_plasma_frequency_eV": 2.54, "resistivity_times_mean_free_path_along_best_axis_1e-16_ohm_m2": 35.5, "resistivity_times_mean_free_path_along_worst_axis_1e-16_ohm_m2": 40.5}, "ground_state": {"method": "r²SCAN", "program": "dft", "energy_above_hull_meV_per_atom": 0, "magnetic_order": "none"}, "notes_on_the_results": {"notes": ["The plasma frequency is 2.54 eV along c, 2.50 along b and 2.35 along a, with a root mean square of 2.46. On their own k-mesh, these sums have 0.18 states per eV and atom at the Fermi level.", "The resistivity times λ is 35.5 × 10⁻¹⁶ Ω m² along c, 37.7 along a and 40.5 along b, with a harmonic mean of 37.8."]}, "run_times": {"this_property": ["r²SCAN single point with band energies, 13 runs (16 atoms, 200 k-points): from 17 s (bands at 69 k-points) to 57 s (bands at 500 k-points) on 16 vCPUs (AMD EPYC), summing to 9.1 min.", "BoltzTraP2, band interpolation and Boltzmann transport, 5 runs (16 atoms, 8 bands): from 5 s (69 irreducible k-points) to 46 s (2,592 irreducible k-points) on 4 vCPUs (AMD EPYC), summing to 72 s.", "Together these used 2.5 vCPU-hours."]}}